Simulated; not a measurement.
{"series": "Pairs of Sb on a site of Si with a defect on a site of Si in silicon, at the charge +1", "what_changes": "the partner", "about": "These values are gathered from the members' own records, and the series may have further members that aren't given here. A pair of members is compared in the methods that have both. The methods disagree on it if two put it in opposite orders, each by more than any stated margin, and it's otherwise too close to tell if one is within that margin. Signs are counted likewise. A percentage is null where the mean size is within the margin. Agreement between methods doesn't show that they're right.", "quantities": [{"quantity": "the relaxation volume with the Fermi level tied to the conduction band's edge, in Å³", "methods_and_checks": ["Plane-wave PAW DFT, from supercells' stresses, with each method on its own lattice. Against measurements, and as a share of their mean size, HSE06 missed the volumes of 12 dopants in Si, Ge, GaAs and diamond by 20% on average, the pressure shifts of 16 levels in Si, Ge, GaAs and InP by 19%, and the traceless dipoles of 6 defects in Si and diamond by 26%, with every clear sign right. Most of those levels' shifts are largely the band's own. No other host was checked, and so no oxide or nitride."], "members": [{"member": "Au on a site of Si", "HSE06": 12.0, "DD-r²SCAN": 12.1, "r²SCAN": 12.3}, {"member": "Pt on a site of Si", "HSE06": 6.9, "DD-r²SCAN": 7.4, "r²SCAN": 7.7}, {"member": "S on a site of Si", "HSE06": 7.4, "DD-r²SCAN": 8.1, "r²SCAN": 8.2}, {"member": "Se on a site of Si", "HSE06": 12.7, "DD-r²SCAN": 13.4, "r²SCAN": 13.6}, {"member": "Te on a site of Si", "HSE06": 20.6, "DD-r²SCAN": 21.3, "r²SCAN": 21.5}, {"member": "a vacancy of Si", "HSE06": -9.1, "DD-r²SCAN": -7.5, "r²SCAN": -7.1}], "agreement": {"margin": 0.7, "all methods": {"on_each_member's_sign": {"agree": 6, "disagree": 0}, "on_each_pair's_order": {"agree": 13, "disagree": 0, "too_close_to_tell": 2}}, "DD-r²SCAN against HSE06": {"on_each_member's_sign": {"agree": 6, "disagree": 0}, "on_each_pair's_order": {"agree": 13, "disagree": 0, "too_close_to_tell": 2}, "mean_difference": 0.717, "mean_absolute_difference_as_percent_of_the_mean_size": 6.3, "mean_absolute_difference_in_changes_between_members_as_percent_of_their_mean_size": 4.8}, "r²SCAN against HSE06": {"on_each_member's_sign": {"agree": 6, "disagree": 0}, "on_each_pair's_order": {"agree": 13, "disagree": 0, "too_close_to_tell": 2}, "mean_difference": 0.95, "mean_absolute_difference_as_percent_of_the_mean_size": 8.3, "mean_absolute_difference_in_changes_between_members_as_percent_of_their_mean_size": 5.2}}}]}